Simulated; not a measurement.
{"material": "amorphous Si₈₂Al₁₁Ti₇ oxide", "family": "silicate, aluminate and oxynitride glasses", "design": {"Al": 11, "Mg": 0, "Sr": 0, "La": 0, "Y": 0, "Sc": 0, "Ta": 0, "Ti": 7, "nitrogen": 0}, "nominal_atomic_percent": {"Si": 27.84, "Al": 3.73, "Ti": 2.38, "O": 66.04}, "method": "One small cell of this glass, which a learned potential quenched from the melt. r²SCAN in the DFT code relaxed the atoms without spin, in a cell whose volume the potential had set, and HSE06 was run on the result. A gap lies between a cell's highest filled and lowest empty levels at Γ, so tail and defect states count. The formation energy is from the elements' crystals and O₂ and N₂ molecules, with no correction. The quench is many orders of magnitude faster than any real melt's, and the glass has no hydrogen or pores, so a deposited film may be denser or lighter. This composition may crystallise or unmix when it is really melted.", "check_against_measurements": "None of these values has been checked against measurements.", "atoms_in_the_cell": {"Al": 2, "O": 53, "Si": 23, "Ti": 2}, "shows_crystalline_order": false, "formation_energy_ev_per_atom": -2.951, "r2scan_gap_ev": 3.654, "hse06_gap_ev": 5.03, "relaxation": {"converged": true, "steps": 6, "energy_change_ev": -0.093, "largest_force_left_ev_per_angstrom": 0.044}, "structure_from_the_learned_potential": {"cubic_cell_side_angstrom": 10.69, "positions_angstrom": {"Al": [[0.895, 7.654, 5.546], [6.916, 7.215, 8.578]], "O": [[0.397, 5.733, 1.275], [10.52, 4.071, 3.412], [7.05, 5.498, 8.716], [7.795, 9.555, 5.283], [9.255, 5.319, 7.231], [9.476, 6.921, 2.755], [0.411, 3.765, 6.094], [5.357, 10.116, 4.294], [2.753, 4.191, 10.27], [2.854, 6.543, 9.301], [1.721, 1.811, 9.801], [5.494, 10.534, 10.034], [3.717, 5.543, 5.092], [6.266, 1.735, 1.078], [7.34, 3.523, 6.915], [7.518, 8.146, 9.88], [7.897, 10.34, 0.561], [1.249, 3.183, 1.395], [3.673, 2.113, 0.762], [9.854, 7.85, 5.557], [3.353, 8.496, 0.192], [8.948, 1.49, 7.357], [7.446, 8.287, 1.931], [0.812, 4.876, 8.591], [1.255, 8.149, 1.799], [3.379, 9.887, 2.332], [1.629, 0.866, 6.764], [0.718, 1.798, 4.454], [4.942, 6.245, 0.342], [2.925, 2.778, 5.439], [7.552, 7.672, 7.051], [8.886, 3.504, 9.05], [2.215, 5.0, 3.061], [1.38, 10.413, 0.585], [4.582, 1.564, 3.062], [5.083, 4.017, 1.929], [9.705, 8.182, 0.55], [4.315, 6.514, 2.779], [1.536, 8.884, 6.537], [1.135, 6.04, 6.338], [2.9, 0.278, 4.592], [5.774, 10.029, 6.955], [7.556, 7.131, 4.452], [0.764, 10.151, 8.755], [6.851, 1.272, 5.593], [2.043, 7.38, 4.226], [8.943, 2.693, 4.989], [9.957, 1.175, 9.921], [5.11, 7.81, 8.926], [7.396, 1.43, 9.422], [3.263, 10.029, 8.18], [6.87, 5.844, 2.262], [3.204, 4.469, 7.686]], "Si": [[4.058, 7.253, 10.12], [2.333, 9.251, 1.243], [7.836, 7.018, 2.877], [0.896, 4.519, 2.251], [5.314, 5.633, 1.825], [2.33, 2.794, 0.231], [0.76, 0.508, 9.977], [1.771, 10.104, 7.495], [8.263, 8.015, 5.66], [3.048, 6.236, 3.754], [10.46, 3.082, 4.689], [7.994, 2.206, 6.214], [8.865, 1.874, 8.958], [6.761, 0.651, 10.675], [4.934, 2.406, 1.725], [10.579, 7.274, 1.593], [4.078, 0.083, 3.514], [8.06, 4.489, 8.023], [6.437, 10.389, 5.491], [2.399, 5.042, 8.977], [2.05, 1.408, 5.32], [0.126, 5.048, 7.136], [8.148, 8.728, 0.522]], "Ti": [[4.953, 9.711, 8.512], [2.64, 4.463, 5.999]]}}, "structure_relaxed_by_dft": {"cubic_cell_side_angstrom": 10.69, "positions_angstrom": {"Al": [[0.909, 7.694, 5.542], [6.952, 7.197, 8.591]], "O": [[0.389, 5.746, 1.286], [10.475, 4.051, 3.405], [7.109, 5.481, 8.754], [7.785, 9.554, 5.278], [9.26, 5.297, 7.202], [9.465, 6.916, 2.758], [0.47, 3.785, 6.052], [5.34, 10.12, 4.309], [2.763, 4.183, 10.225], [2.875, 6.526, 9.281], [1.671, 1.828, 9.822], [5.504, 10.544, 9.991], [3.682, 5.583, 5.107], [6.228, 1.729, 1.071], [7.351, 3.496, 6.964], [7.523, 8.131, 9.903], [7.868, 10.343, 0.569], [1.261, 3.226, 1.402], [3.637, 2.107, 0.771], [9.864, 7.883, 5.54], [3.361, 8.473, 0.182], [8.942, 1.458, 7.382], [7.441, 8.28, 1.944], [0.819, 4.889, 8.553], [1.265, 8.13, 1.794], [3.388, 9.872, 2.324], [1.677, 0.892, 6.767], [0.7, 1.777, 4.46], [4.947, 6.225, 0.346], [2.925, 2.794, 5.368], [7.576, 7.661, 7.061], [8.955, 3.489, 9.044], [2.142, 5.019, 3.149], [1.4, 10.395, 0.575], [4.572, 1.555, 3.058], [5.052, 4.009, 1.922], [9.705, 8.222, 0.57], [4.275, 6.493, 2.768], [1.578, 8.907, 6.541], [1.148, 6.063, 6.308], [2.872, 0.262, 4.574], [5.79, 10.013, 6.958], [7.546, 7.129, 4.464], [0.786, 10.165, 8.742], [6.844, 1.269, 5.609], [2.052, 7.446, 4.211], [8.946, 2.688, 5.029], [9.943, 1.112, 9.948], [5.127, 7.793, 8.928], [7.401, 1.48, 9.454], [3.282, 10.056, 8.197], [6.853, 5.837, 2.286], [3.207, 4.461, 7.639]], "Si": [[4.073, 7.228, 10.111], [2.345, 9.229, 1.238], [7.825, 7.02, 2.89], [0.864, 4.535, 2.273], [5.304, 5.622, 1.838], [2.31, 2.812, 0.23], [0.762, 0.493, 9.983], [1.802, 10.13, 7.488], [8.265, 8.02, 5.655], [3.021, 6.264, 3.765], [10.454, 3.067, 4.689], [7.998, 2.187, 6.249], [8.884, 1.86, 8.976], [6.749, 0.658, 10.665], [4.907, 2.399, 1.72], [10.561, 7.288, 1.596], [4.068, 0.078, 3.515], [8.096, 4.469, 8.043], [6.434, 10.391, 5.494], [2.403, 5.03, 8.928], [2.055, 1.425, 5.298], [0.132, 5.069, 7.094], [8.133, 8.734, 0.54]], "Ti": [[4.964, 9.69, 8.497], [2.613, 4.467, 5.958]]}}, "run_times": ["a learned potential's quench at 7 K/ps in LAMMPS, 4 melts to a run, 4 runs (398 to 400 atoms): 2,998 to 4,522 s each on 4 vCPUs (AMD EPYC, Intel Xeon).", "a learned potential's quench of 6 small cells in LAMMPS (80 atoms): 179 s on 4 vCPUs (AMD EPYC).", "r²SCAN relaxation, 6 runs (80 to 82 atoms): 19 to 108 s each on 16 vCPUs (AMD EPYC, Intel Xeon).", "r²SCAN single point, 6 runs (80 to 82 atoms): 6 to 14 s each on 16 vCPUs (AMD EPYC, Intel Xeon).", "HSE06 single point, 6 runs (80 to 82 atoms): 23 to 38 s each on 16 vCPUs (Intel Xeon)."]}